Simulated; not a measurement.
{"formula": "BaSrTi2O6", "space_group": "Fm-3m", "property": "relaxed structure and ground state", "method": {"name": "r²SCAN", "program": "ABINIT 10.8.3", "in_general": "The crystal is relaxed with density functional theory in ABINIT, a plane-wave PAW code, using r²SCAN, a meta-GGA functional, with spin. DFT starts from a learned potential's guess (PET-MAD or PET-OMat) where that lies near the starting structure, and from the starting structure too where the guess goes far. A few collinear magnetic orders are tried wherever a moment survives, and the relaxation keeps the starting symmetry unless such an order lowers it. All this is at 0 K, for perfectly ordered crystals, without zero-point energy, spin–orbit coupling, a Hubbard U or long-range dispersion forces. ABINIT's PAW files are the JTH set, which was made with PBE.", "caveats": ["With this program's PAW files, the formation energies of some oxides, nitrides and fluorides lay 0.04 to 0.07 eV per atom from another program's in tests.", "The real crystal has Ba and Sr at random. This is an ordered cubic model of it, in which they alternate."]}, "structure": {"cell": {"a": 7.923}, "sites": [["Ba", "4a", 0, 0, 0], ["Sr", "4b", 0.5, 0.5, 0.5], ["Ti", "8c", 0.25, 0.25, 0.25], ["O", "24d", 0, 0.25, 0.25]], "relaxed_in": "r²SCAN", "starting_structure": "a guess, made by putting Sr on some of the Ba sites of a supercell of BaTiO3", "before_relaxation": {"space_group": "Fm-3m", "cell": {"a": 7.899}, "sites": [["Ba", "4a", 0, 0, 0], ["Sr", "4b", 0.5, 0.5, 0.5], ["Ti", "8c", 0.25, 0.25, 0.25], ["O", "24d", 0, 0.25, 0.25]]}}, "values": {"volume_Å3_per_atom": 12.43, "density_g_per_cm3": 5.57, "formation_energy_eV_per_atom": -3.395, "band_gap_eV": 2.18, "least_direct_gap_eV": 2.18, "magnetic_order": "none"}, "notes_on_the_results": {"notes": ["Relaxed BaSrTi₂O₆: space group Fm-3m, 10 atoms in the primitive cell, 12.43 Å³ per atom, 5.57 g/cm³", "Neighbours: Ba has 12 O at 2.80 Å [BaO₁₂ cuboctahedron]. Sr has 12 O at 2.80 Å [SrO₁₂ cuboctahedron]. Ti has 6 O at 1.98 Å [TiO₆ octahedron]. O has 2 Ti at 1.98 Å (180° apart), 2 Ba at 2.80 Å and 2 Sr at 2.80 Å. The shortest Ba–Ti distance is 3.43 Å, Sr–Ti 3.43 Å, Ba–Sr 3.96 Å and Ti–Ti 3.96 Å.", "Formation energy: −3.395 eV per atom, from bcc Ba (space group Im-3m), fcc Sr (space group Fm-3m, ferromagnetic in r²SCAN, unlike the real metal; the moments lower it by about 8 meV per atom), ω-Ti (space group P6/mmm, lower in r²SCAN than its usual form) and O₂ molecules.", "Magnetism: no moments survive from a start with parallel spins.", "Band gap (r²SCAN): 2.18 eV, direct, at Γ."]}, "run_times": {"this_calculation": ["The learned potential PET-MAD, first guess at the structure, which DFT may not use (10 atoms): 14 s on 4 vCPUs (AMD EPYC).", "ABINIT, r²SCAN single point, 2 runs (10 atoms): 80 s (6×6×6 k-mesh) and 2.0 min (4×4×4 k-mesh, spin-polarised, light settings) on 16 vCPUs (AMD EPYC).", "The learned potential PET-OMat, finite-difference Hessian to precondition DFT's relaxation (10 atoms): 14 s on 4 vCPUs (AMD EPYC).", "ABINIT, r²SCAN relaxation (10 atoms, 4×4×4 k-mesh, 2 steps): 1.7 min on 16 vCPUs (AMD EPYC).", "ABINIT, r²SCAN single point with band energies (10 atoms, 4×4×4 k-mesh, bands at 34 k-points): 2.0 min on 16 vCPUs (AMD EPYC).", "Together these used 1.9 vCPU-hours."]}}